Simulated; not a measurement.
{"formula": "Sr4Au5Ge3", "space_group": "Cm", "property": "plasma frequency and Fermi velocity", "method": {"name": "r²SCAN", "program": "The DFT code and BoltzTraP2 26.3.1", "known_error": "In our tests on 28 metals, its plasma frequencies missed the measured ones by 13% in the median and were mostly too high, most of all in the magnets Fe and FeSn, at 1.7 and 2.6 times the measured."}, "notes": ["BoltzTraP2 interpolated the bands from 574 irreducible k-points. The sums over the Fermi surface are at 300 K, without spin–orbit coupling. The plasma frequency is Drude's, unscreened. All electrons are taken to have one mean free path λ, which isn't calculated. Correlations that make electrons heavier are left out."], "values": {"plasma_frequency_eV": 2.17, "rms_fermi_velocity_1e5_m_per_s": 4.08, "resistivity_times_mean_free_path_1e-16_ohm_m2": 49.8, "lowest_plasma_frequency_eV": 1.15, "highest_plasma_frequency_eV": 3.02, "resistivity_times_mean_free_path_along_best_axis_1e-16_ohm_m2": 28.9, "resistivity_times_mean_free_path_along_worst_axis_1e-16_ohm_m2": 130}, "structure": {"cell": {"a": 11.112, "b": 4.656, "c": 11.078, "beta": 92.21}, "sites": [["Sr", "2a", 0, 0, 0], ["Sr", "2a", 0.1992, 0, 0.2916], ["Sr", "2a", 0.4849, 0, 0.5059], ["Sr", "2a", 0.701, 0, 0.7837], ["Au", "2a", 0.1954, 0, 0.5867], ["Au", "2a", 0.2877, 0, 0.994], ["Au", "2a", 0.4995, 0, 0.2097], ["Au", "2a", 0.7839, 0, 0.4807], ["Au", "2a", 0.9791, 0, 0.7172], ["Ge", "2a", 0.4054, 0, 0.7901], ["Ge", "2a", 0.7201, 0, 0.0939], ["Ge", "2a", 0.8994, 0, 0.2701]], "relaxed_in": "r²SCAN", "starting_structure": "a guess, made by putting other elements into another crystal's structure, and relaxing or resizing it with learned potentials"}, "ground_state": {"method": "r²SCAN", "program": "dft", "energy_above_hull_meV_per_atom": 5, "magnetic_order": "none"}, "notes_on_the_results": {"notes": ["The plasma frequency is 3.02 eV along b, 1.90 at 18° from a and 1.15 at 18° from the normal to the ab plane, with a root mean square of 2.17. On their own k-mesh, these sums have 0.26 states per eV and atom at the Fermi level.", "The resistivity times λ is 28.9 × 10⁻¹⁶ Ω m² along b, 55.6 at 17° from a and 130 at 17° from the normal to the ab plane, with a harmonic mean of 49.8."]}, "run_times": {"this_property": ["r²SCAN single point with band energies, 5 runs (12 atoms, 160 k-points): from 19 s (bands at 82 k-points) to 55 s (bands at 320 k-points) on 16 vCPUs (AMD EPYC), summing to 3.6 min.", "BoltzTraP2, band interpolation and Boltzmann transport, 3 runs (12 atoms): from 2 s (5 bands, 82 irreducible k-points) to 4 s (6 bands, 574 irreducible k-points) on 4 vCPUs (AMD EPYC), summing to 9 s.", "Together these used 58 vCPU-minutes."]}}